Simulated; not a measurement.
{"formula": "Rh3PtBi4", "space_group": "P2/m", "property": "Bader charges", "method": {"name": "r²SCAN, with Bader's analysis of the density", "program": "our DFT code", "known_error": "In our tests on over 100 crystals, our DFT code's and VASP's mean charges of an element differed by 0.01 e in the median, and by about 0.3 e at most, in perchlorates, where our DFT code's match a calculation with all the electrons."}, "notes": ["Sites are numbered by element in the order of the structure's list, and are given only where an element's atoms differ by 0.05 e or more.", "A Bader charge is not an oxidation state: in a salt it's usually smaller, and in an alloy it also counts how the atoms share the space.", "Our own script averages the atoms' charges, and gives any maximum of the density on a bond between two like atoms of a non-metal or metalloid to those atoms.", "Electrons between the atoms, as in an electride, count as an atom's unless the density has a maximum there.", "The values leave out spin–orbit coupling."], "structure": {"cell": {"a": 5.656, "b": 4.188, "c": 7.261, "beta": 90.1}, "sites": [["Rh", "1a", 0, 0, 0], ["Rh", "1d", 0.5, 0, 0], ["Rh", "1f", 0, 0.5, 0.5], ["Pt", "1h", 0.5, 0.5, 0.5], ["Bi", "2m", 0.2433, 0, 0.6715], ["Bi", "2n", 0.2477, 0.5, 0.1619]], "relaxed_in": "r²SCAN", "starting_structure": "a guess, made by putting other elements into another crystal's structure, and relaxing or resizing it with learned potentials"}, "values": {"mean_charges_e": {"Rh": -0.45, "Pt": -0.74, "Bi": 0.52}, "charges_of_unlike_sites_e": {"Rh1": -0.48, "Rh2": -0.47, "Rh3": -0.41, "Bi1": 0.55, "Bi2": 0.5}, "mean_basin_volumes_Å3": {"Rh": 19.0, "Pt": 22.1, "Bi": 23.2}}, "ground_state": {"method": "r²SCAN", "program": "our DFT code", "energy_above_hull_meV_per_atom": 7, "magnetic_order": "none"}, "run_times": {"this_property": ["Our DFT code, r²SCAN single point with Bader charges (8 atoms, 540 k-points): 14 s on 16 vCPUs (AMD EPYC)."]}}